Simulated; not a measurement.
{"film": "amorphous In–Ga–Mg oxide (In:Ga:Mg = 1:1:1)", "defect": "an oxygen vacancy", "series": "Oxygen vacancies in amorphous In–Ga–Mg oxide (In:Ga:Mg = 1:1:1), from site to site", "method": "Plane-wave PAW DFT in our DFT code, at the one k-point (¼, ¼, ¼) and at the film's own fixed lattice. r²SCAN found the structures, with the middle of a smooth cutoff at 330 eV in the searches and then at 540 eV. HSE06, DD-PBE0 and HISS are single points at those structures, at 510 eV. DD-PBE0 has 1/ε∞ = 0.3 of exact exchange, by the film's calculated ε∞, and HISS is a double range-separated hybrid. An even number of electrons was relaxed without spin, and then tested for a lower magnetic state in r²SCAN, but in the hybrids only at saddles with a narrow gap. \"HSE06, relaxed\" is no single point, but has each structure converged again in HSE06. At each charge DFT relaxed starting structures about the site, and for a full shell that stayed there a learned potential proposed more. The lowest form at the site was taken, which needn't be the lowest in the cell. Where hops were searched, it then settled, step by step, into any lower minimum that it reaches with its electrons kept, either over less than 0.2 eV or, if that minimum is no hop away, by a way no higher than its lowest hop. Values are for the settled form unless they say otherwise. A vacancy lies at that O site of the perfect film which is left over when all O are matched to those by the least movement, so it can move while trapped electrons stay on some of the same metals. An ionised one often settles at another site, and its main level then includes that move. Annealing, which wasn't done, would let an ionised one find lower sites and the glass close up further about it, and so raise its levels. Where no other start held two electrons, some moved metals or an O by 1 to 3 Å to make room for them, and how fast such a form arises is unknown. A hop moves an O or H by over 1.5 Å to another site, or changes what an H is bonded to. It keeps any trapped electrons at every minimum and saddle on its way, and in r²SCAN has a barrier back of at least 0.15 eV. Its barrier is r²SCAN's highest saddle over the start, with no zero-point energy or correction for images. Where it has several, those within 0.1 eV of that one were tested too, and some lower ones, as where its prefactor is large. Its rate adds the waiting time over any of them that lengthens the wait by a quarter or more in some method. An untested one may still be the slowest. A rate is along that one way, and counts no time in any minimum but the start. A hop's end may fall further. A single hop may be undone, so these aren't the activation energies of diffusion. Climbing-image nudged elastic bands (NEBs) ran towards the likeliest neighbouring minima. A saddle was sought at each hump, and any that converged was relaxed down both sides, until saddles, or NEBs with no hump, joined the two ends, or a few rounds had run. The lowest hops found are given, with each sort of end in turn. Rates are from harmonic transition-state theory with quantum modes and no thermal expansion, times Skodje and Truhlar's tunnelling factor for a parabolic barrier. A prefactor is one saddle's rate divided by exp(−barrier/kT), so it includes the zero-point energy, which the barrier leaves out. Every method's rate has r²SCAN's prefactor, in which any other mode within 15 cm⁻¹ of zero counts as 15. The modes are the whole cell's, at the lower cutoff. Structures and charges are r²SCAN's. A metal counts as bonded to O and to H within 2.65 and 2.45 Å for In, 2.35 and 2.2 Å for Ga and 2.65 and 2.45 Å for Mg. A bond to O is broken or made if it passes that by 0.15 Å on both sides. Coordinates are in Å from the O, the vacant site, the H or the middle of two H.", "film's_making": "The film is modelled by 6 cubic and periodic cells of 154 atoms, with no surface and no hydrogen of their own. They're fully oxidised (In at +3, Ga at +3, Mg at +2), so no cation dopes them, and they have no carriers. A learned potential cooled each from a melt, at 30 K/ps from 1,900 to 700 K, at no pressure. Its cations began mixed at random, and cells so small can't show whether they would separate. r²SCAN relaxed the cells to zero pressure, though a cube keeps a shear stress, mostly of 1 to 2 GPa, and aged them: it put a vacancy (neutral, and +2) or a proton at each O, or a hydride beside each metal atom, relaxed, undid that and relaxed again, and kept forms that were over 0.04 eV lower with no O–O or metal–metal bond. A wider search can still find lower ones. A sputtered or ALD film isn't made so, and its structure may differ.", "known_errors": "A random sample of defects was repeated, across some tens of amorphous oxides of In or Sn with various other cations. At the same structures, 55 r²SCAN barriers differed in VASP by 0.04 eV (root mean square; 5% of their mean). Against the RPA at the same structures, 227 barriers differed by 14% of their mean in r²SCAN, 8% in HSE06, 7% in DD-PBE0 and 18% in HISS (root mean squares). On average r²SCAN's were 7% lower, and HISS's 7% higher. The following tests are of the same methods in amorphous In–Ga–Zn oxides, and not in this film. At 34 sites r²SCAN's search was repeated with twice the effort and another seed. Of their 50 lowest barriers, 37 stayed within 0.05 eV. The rest moved by a median of 24%, and three several-fold, mostly as the defect began in another form. At the full cutoff and with opposite finite differences, 12 hops' r²SCAN prefactors moved by 0.08 of a decade (root mean square; 20%), but the harmonic approximation itself wasn't tested. Converged again in cells eight times as large, in r²SCAN at the lower cutoff, 61 barriers moved by 0.10 eV (root mean square; 12% of their mean), and most where the defect rearranges the film widely. Nine more had saddles whose filled level lay over r²SCAN's conduction edge or within 0.3 eV of it, and at least four of those ionised. Even with their electrons kept at the defect, the nine fell by 25% on average (17% in HSE06 at those structures), and two by over 75%. ", "lab_check": "Nothing that this method gives for defects in this film has been checked against measurements. Against six measured amorphous oxides with Sn or Mg, HSE06's gaps were on average 31% too narrow, and HISS's and DD-PBE0's 12 and 15% off (root mean squares). What follows is of the same method in oxides of In, Ga and Zn alone. We found no measured barrier or rate that is known to be this defect's, so these values are unchecked. Models of films' anneals and transistors' drift that were built on like calculations have missed their tests against measurements.", "cell": {"atoms": "In22 Ga22 Mg22 O88", "side_Å": 12.42, "film's_density_g/cm³": 5.2}, "site": "cell 6, site 140 (In2Mg), an O that was chosen at random, apart from its cell's others", "charges": [{"charge": "+2", "start": {"vacant_O_site_in_the_perfect_film,_which_isn't_the_chosen_one": {"its_metals_(and_how_many_O_each_has)": "Ga at 1.85 Å (4 O), Mg at 1.99 Å (4 O), In at 2.12 Å (6 O)", "Bader_charge_e": -1.39, "electron's_potential_energy_over_the_mean_at_O_eV": 0.35}}, "search": "21 relaxations at neighbouring places, 39 NEBs and 40 saddles", "hops": [{"hop": "the vacancy moves", "saddles_on_the_way": 3, "film's_change": {"furthest_move": "O by 1.78 Å", "move_over_0.5_Å": "6 O, 3 Mg and 1 Ga", "bonds_broken": "1 In–O, 2 Ga–O and 3 Mg–O", "bonds_made": "2 In–O and 3 Mg–O"}, "saddle": {"its_unstable_mode_moves_most": "Mg", "moving_O's_metals": "Ga at 1.84 Å (4 O), Mg at 1.96 Å (4 O), In at 2.28 Å (6 O)", "atoms_within_3.5_Å_of_the_moving_O_xyz": "O 0.00 0.00 0.00; Ga 0.60 1.39 1.04; Mg -0.55 0.45 -1.83; In -1.99 -1.09 0.15; O -0.64 -2.78 -0.08; Mg 2.92 -0.57 -0.17; O 1.81 0.69 2.26; O 1.54 2.61 -0.05; O -2.22 -0.56 -2.02; O -0.77 2.37 1.78; O -1.58 2.13 -1.54; O 1.07 0.58 -2.95; In 0.64 -2.73 1.59; O -3.12 0.89 0.35; O 2.39 -2.11 0.82; O -1.60 -2.03 2.29", "imaginary_wavenumber_cm⁻¹": 81}, "end": {"metals_about_the_emptied_site": "InGaMg"}, "end_over_the_start_eV": {"r²SCAN": 0.4, "HSE06": 0.39, "DD-PBE0": 0.36, "HISS": 0.32, "HSE06, relaxed": 0.41}, "barrier_eV": {"r²SCAN": 0.56, "HSE06": 0.51, "DD-PBE0": 0.45, "HISS": 0.35, "HSE06, relaxed": 0.54}, "barrier's_range_across_methods": {"eV": 0.21, "percent_of_their_mean": 44}, "zero-point_change_eV": 0.06, "other_saddles_that_slow_it": [{"over_r²SCAN's_highest_eV": {"r²SCAN": 0.0, "HSE06": 0.04, "DD-PBE0": 0.07, "HISS": 0.14}, "imaginary_wavenumber_cm⁻¹": 79, "zero-point_change_eV": 0.03, "prefactor_THz": {"100 °C": 0.51, "250 °C": 0.6, "400 °C": 0.65}}], "rates": {"100 °C": {"prefactor_THz": 0.28, "log10_of_the_rate_per_second": {"r²SCAN": 3.7, "HSE06": 4.2, "DD-PBE0": 4.6, "HISS": 5.2, "HSE06, relaxed": 3.8}, "range_in_decades": 1.4}, "250 °C": {"prefactor_THz": 0.38, "log10_of_the_rate_per_second": {"r²SCAN": 6.0, "HSE06": 6.3, "DD-PBE0": 6.7, "HISS": 7.1, "HSE06, relaxed": 6.0}, "range_in_decades": 1.1}, "400 °C": {"prefactor_THz": 0.44, "log10_of_the_rate_per_second": {"r²SCAN": 7.2, "HSE06": 7.5, "DD-PBE0": 7.8, "HISS": 8.1, "HSE06, relaxed": 7.3}, "range_in_decades": 0.9}}, "notes": ["Its rates count the other saddle given too, while the barrier and the prefactor beside them are those of r²SCAN's highest alone. A height over it is from single points at both saddles, as the search left them, with spin tested only at a narrow gap. Relaxed HSE06 takes HSE06's."]}, {"hop": "the vacancy moves", "saddles_on_the_way": 2, "film's_change": {"furthest_move": "O by 2.23 Å", "move_over_0.5_Å": "3 O, 3 Mg and 1 In", "bonds_broken": "1 In–O and 2 Mg–O", "bonds_made": "2 In–O and 2 Mg–O"}, "saddle": {"its_unstable_mode_moves_most": "O", "moving_O's_metals": "Ga at 1.84 Å (4 O), Mg at 1.96 Å (4 O), Mg at 2.13 Å (5 O)", "atoms_within_3.5_Å_of_the_moving_O_xyz": "O 0.00 0.00 0.00; Ga 0.24 1.40 1.18; Mg -0.86 0.17 -1.76; Mg 2.02 -0.54 0.44; In -2.47 -1.29 0.44; O 1.46 0.54 2.36; O 1.32 2.50 0.10; O 2.48 -0.43 -1.45; O -1.93 1.90 -1.28; In 1.96 1.58 -1.69; O -1.05 -2.86 0.27; O -2.59 -0.76 -1.70; O -1.15 2.25 1.95; O 1.93 -2.29 1.17", "imaginary_wavenumber_cm⁻¹": 75}, "end": {"metals_about_the_emptied_site": "InMg2"}, "end_over_the_start_eV": {"r²SCAN": 0.26, "HSE06": 0.31, "DD-PBE0": 0.29, "HISS": 0.28, "HSE06, relaxed": 0.35}, "barrier_eV": {"r²SCAN": 0.7, "HSE06": 0.7, "DD-PBE0": 0.69, "HISS": 0.7, "HSE06, relaxed": 0.72}, "barrier's_range_across_methods": {"eV": 0.03, "percent_of_their_mean": 4}, "zero-point_change_eV": 0.02, "rates": {"100 °C": {"prefactor_THz": 0.42, "log10_of_the_rate_per_second": {"r²SCAN": 2.2, "HSE06": 2.2, "DD-PBE0": 2.3, "HISS": 2.2, "HSE06, relaxed": 1.9}, "range_in_decades": 0.4}, "250 °C": {"prefactor_THz": 0.45, "log10_of_the_rate_per_second": {"r²SCAN": 4.9, "HSE06": 4.9, "DD-PBE0": 5.0, "HISS": 4.9, "HSE06, relaxed": 4.7}, "range_in_decades": 0.3}, "400 °C": {"prefactor_THz": 0.46, "log10_of_the_rate_per_second": {"r²SCAN": 6.4, "HSE06": 6.4, "DD-PBE0": 6.5, "HISS": 6.4, "HSE06, relaxed": 6.2}, "range_in_decades": 0.2}}}, {"hop": "the vacancy moves", "saddles_on_the_way": 2, "film's_change": {"furthest_move": "O by 2.46 Å", "move_over_0.5_Å": "4 O and 1 In", "bonds_broken": "2 In–O, 1 Ga–O and 4 Mg–O", "bonds_made": "2 Ga–O and 3 Mg–O"}, "saddle": {"its_unstable_mode_moves_most": "O", "moving_O's_metals": "Ga at 1.88 Å (4 O), Mg at 2.03 Å (5 O), In at 2.08 Å (5 O)", "atoms_within_3.5_Å_of_the_moving_O_xyz": "O 0.00 0.00 0.00; Ga -1.72 -0.64 -0.41; Mg 0.84 -1.67 -0.79; In 0.14 1.56 1.37; O 2.16 -0.27 -1.56; In 1.29 1.54 -1.85; O -1.18 -2.44 -0.53; Mg 0.91 -1.22 2.40; O -2.82 0.06 0.91; O 0.50 2.94 -0.44; O 2.29 -1.82 0.83; O -0.19 0.44 3.06; O -2.56 -0.23 -1.95; O -2.16 2.24 -1.11; O -0.85 -2.15 2.58", "imaginary_wavenumber_cm⁻¹": 55}, "end": {"metals_about_the_emptied_site": "In2GaMg2"}, "end_over_the_start_eV": {"r²SCAN": 0.61, "HSE06": 0.52, "DD-PBE0": 0.49, "HISS": 0.42, "HSE06, relaxed": 0.55}, "barrier_eV": {"r²SCAN": 0.81, "HSE06": 0.78, "DD-PBE0": 0.78, "HISS": 0.75, "HSE06, relaxed": 0.81}, "barrier's_range_across_methods": {"eV": 0.06, "percent_of_their_mean": 8}, "zero-point_change_eV": 0.02, "rates": {"100 °C": {"prefactor_THz": 2.1, "log10_of_the_rate_per_second": {"r²SCAN": 1.4, "HSE06": 1.8, "DD-PBE0": 1.8, "HISS": 2.2, "HSE06, relaxed": 1.4}, "range_in_decades": 0.8}, "250 °C": {"prefactor_THz": 2.4, "log10_of_the_rate_per_second": {"r²SCAN": 4.6, "HSE06": 4.9, "DD-PBE0": 4.9, "HISS": 5.2, "HSE06, relaxed": 4.6}, "range_in_decades": 0.6}, "400 °C": {"prefactor_THz": 2.6, "log10_of_the_rate_per_second": {"r²SCAN": 6.4, "HSE06": 6.6, "DD-PBE0": 6.6, "HISS": 6.8, "HSE06, relaxed": 6.4}, "range_in_decades": 0.4}}}]}, {"charge": "0", "start": {"vacant_O_site_in_the_perfect_film": {"its_metals_(and_how_many_O_each_has)": "Mg at 2.04 Å (5 O), In at 2.04 Å (5 O), In at 2.12 Å (5 O)", "Bader_charge_e": -1.36, "electron's_potential_energy_over_the_mean_at_O_eV": 0.23}, "trapped_electrons": {"of_the_highest_filled_level": "In with 4 O has 29% (and gains 0.87 e), In with 4 O has 12% (and gains 0.32 e)", "closest_of_those_metals": "In–In at 3.23 Å, against 3.63 in the perfect film"}}, "search": "13 relaxations at neighbouring places, 17 NEBs and 19 saddles", "ionising": "It can give electrons to the conduction band. In r²SCAN the lowest such way found has its top 1.17 eV over the start. That is only an upper bound, and has no rate, since the band lies well over its true edge at this k-point. That way is lower than any hop that was found at this charge, so in r²SCAN it would probably ionise first.", "hops": [{"hop": "the vacancy moves", "saddles_on_the_way": 3, "film's_change": {"furthest_move": "O by 2.29 Å", "move_over_0.5_Å": "2 O, 1 Mg and 1 In", "bonds_broken": "2 In–O, 1 Ga–O and 1 Mg–O", "bonds_made": "3 In–O and 1 Mg–O"}, "saddle": {"its_unstable_mode_moves_most": "O", "moving_O's_metals": "In at 2.00 Å (4 O), Mg at 2.02 Å (5 O), In at 2.38 Å (5 O)", "atoms_within_3.5_Å_of_the_moving_O_xyz": "O 0.00 0.00 0.00; In 1.56 -0.96 0.80; Mg 0.15 1.98 0.41; In -1.81 -0.45 1.49; O -1.10 2.49 -1.09; O -1.55 1.85 1.70; O 2.10 2.29 -0.67; In -0.71 1.55 -2.94; O -3.41 0.34 0.14; O 1.37 2.44 1.98; Ga 1.75 -1.32 -2.66", "imaginary_wavenumber_cm⁻¹": 140}, "end": {"trapped_electrons": {"of_the_highest_filled_level": "Ga with 3 O has 23% (and gains 0.67 e), In with 4 O has 16% (and gains 0.49 e)", "closest_of_those_metals": "Ga–In at 2.76 Å, against 3.39 in the perfect film"}, "metals_about_the_emptied_site": "In2Ga"}, "end_over_the_start_eV": {"r²SCAN": 0.61, "HSE06": 0.59, "DD-PBE0": 0.61, "HISS": 0.64, "HSE06, relaxed": 0.59}, "barrier_eV": {"r²SCAN": 1.71, "HSE06": 1.85, "DD-PBE0": 1.99, "HISS": 2.2, "HSE06, relaxed": 1.86}, "barrier's_range_across_methods": {"eV": 0.49, "percent_of_their_mean": 25}, "zero-point_change_eV": -0.03, "rates": {"100 °C": {"prefactor_THz": 5.3, "log10_of_the_rate_per_second": {"HSE06": -12.3, "DD-PBE0": -14.2, "HISS": -17.0, "HSE06, relaxed": -12.4}, "range_in_decades": 4.7}, "250 °C": {"prefactor_THz": 4.7, "log10_of_the_rate_per_second": {"HSE06": -5.2, "DD-PBE0": -6.5, "HISS": -8.5, "HSE06, relaxed": -5.3}, "range_in_decades": 3.3}, "400 °C": {"prefactor_THz": 4.4, "log10_of_the_rate_per_second": {"HSE06": -1.2, "DD-PBE0": -2.3, "HISS": -3.8, "HSE06, relaxed": -1.3}, "range_in_decades": 2.6}}, "notes": ["At the saddle, in r²SCAN, the highest filled level lies over the conduction edge or within 0.3 eV of it, so in a larger cell the band may take its electrons."]}], "notes": ["The search went on past any minimum in which its electrons stayed on the same two metals, or in the same lone pair of a Sn, Sb or Ge, and counted that as its own site."]}], "note_on_the_runs": "A run of rough relaxations has up to four, with the time of all and the steps of the longest.", "run_times": ["rough r²SCAN relaxations of a search, in our DFT code, 10 runs (153 atoms): 93 to 2,180 s each on 4 vCPUs (AMD EPYC, Intel Xeon).", "rough r²SCAN bands, with their saddles and descents, in our DFT code, 56 runs (153 atoms): 187 to 4,141 s each on 4 vCPUs (AMD EPYC, Intel Xeon).", "r²SCAN saddle search and single point, in our DFT code, 5 runs (153 atoms): 147 to 797 s each on 8 vCPUs (AMD EPYC, Intel Xeon).", "single points in HSE06, DD-PBE0, HISS, with the search for lower states, in our DFT code, 6 runs (153 atoms): 531 to 2,738 s each on 16 vCPUs (AMD EPYC, Intel Xeon).", "HSE06 saddle search and single point, in our DFT code, 3 runs (153 atoms): 539 to 991 s each on 16 vCPUs (AMD EPYC, Intel Xeon).", "r²SCAN relaxation and single point, in our DFT code, 4 runs (153 atoms): 140 to 248 s each on 8 vCPUs (AMD EPYC, Intel Xeon).", "HSE06 relaxation and single point, in our DFT code, 4 runs (153 atoms): 298 to 395 s each on 16 vCPUs (AMD EPYC).", "the whole cell's rough r²SCAN force constants, by finite differences, in our DFT code, 7 runs (153 atoms): 149 to 164 s each on one H100.", "single points in HSE06, DD-PBE0, HISS, with the search for lower states, in our DFT code (153 atoms): 40 s on one H100.", "HSE06 saddle search and single point, in our DFT code (153 atoms): 32 s on one H100.", "single points in HSE06, DD-PBE0, HISS, with the search for lower states, in our DFT code (153 atoms): 3,349 s on 32 vCPUs (Intel Xeon).", "single points in r²SCAN, HSE06, DD-PBE0, HISS, with the search for lower states, in our DFT code, 2 runs (153 atoms): 43 to 52 s each on one H100."]}